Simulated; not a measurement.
{"series": "Wet etching by F⁻ with NH₄⁺, with 3 further water molecules: Si(OH)₃ bound to N", "what_changes": "the group that leaves", "about": "These values are gathered from the members' own records, and the series may have further members that aren't given here. A pair of members is compared in the methods that have both. The methods disagree on it if two put it in opposite orders, each by more than any stated margin, and it's otherwise too close to tell if one is within that margin. Signs are counted likewise. A percentage is null where the mean size is within the margin. Agreement between methods doesn't show that they're right.", "quantities": [{"quantity": "the free-energy barrier at 25 °C, in kJ/mol, as the largest rise from the separate reactants, their complex or an intermediate", "methods_and_checks": ["Each cluster is a free molecule, whose name gives the bond that breaks after a dash, or as atoms 1 and 2 of its SMILES, and one step's rate isn't a film's etch rate. The functionals' values are def2-TZVPD single points by PySCF 2.15.1, in SMD water unless another continuum is named, on B3LYP-D4's structures, which a learned potential proposed, and with B3LYP-D4's vibrations. Any CCSD(T) is Psi4 1.11's DLPNO, with MP2's correction to the basis limit and ωB97M-V's solvation. The separate reactants are the cluster alone, and the etchant with its waters, each at 1 mol/L but for water, which is pure. Every method's barrier is along the path whose top is the lowest found by ωB97M-V, though it may start from a minimum beside that path, and every method's highest free energy is on that same path, which needn't be the lowest by the other methods. These calculations missed their check against measurements. ωB97M-V's barriers are 13 kJ/mol (17%) off on average for molecules in water, and order 49 of 53 clearly different pairs rightly, but its differences are about as far off as the measured ones are large. Against films' etch rates it's 27 kJ/mol (30%) off for Si, Ge and their compounds, and 44 (54%) too low for metals' oxides. It orders only 24 of 35 clear pairs of films rightly, and wrongly makes nitride faster than silica in dilute HF, and Ge slower than Si in H₂O₂.", "The etchant's parts start together, and the cost of bringing them together from a dilute bath is left out."], "members": [{"member": "Si(OH)₃–NH₂", "note": "Associative. Its zero leaves out the coming together of F⁻ and NH₄⁺ from a dilute bath, whose free energy is −6 kJ/mol by ωB97M-V at 1 mol/L, from three waters round each.", "ωB97M-V": 52.7, "PBE0-D3(BJ)": 51.8, "r²SCAN-D4": 40.2, "LC-ωPBE-D3(BJ)": 58.1, "CCSD(T)": 59.2}, {"member": "Si(OH)₃–NHSiH₃", "note": "Associative. Its zero leaves out the coming together of F⁻ and NH₄⁺ from a dilute bath, whose free energy is −6 kJ/mol by ωB97M-V at 1 mol/L, from three waters round each.", "ωB97M-V": 50.4, "PBE0-D3(BJ)": 52.4, "r²SCAN-D4": 45.0, "LC-ωPBE-D3(BJ)": 56.6, "ωB97M-V in C-PCM": 45.1}, {"member": "Si(OH)₃–N(SiH₃)₂", "note": "Associative. Its zero leaves out the coming together of F⁻ and NH₄⁺ from a dilute bath, whose free energy is −6 kJ/mol by ωB97M-V at 1 mol/L, from three waters round each.", "ωB97M-V": 68.8, "PBE0-D3(BJ)": 65.9, "r²SCAN-D4": 59.2, "LC-ωPBE-D3(BJ)": 73.5, "ωB97M-V in C-PCM": 59.2}, {"member": "Si(OH)₃–NHSi(OH)₃", "note": "Associative. Its zero leaves out the coming together of F⁻ and NH₄⁺ from a dilute bath, whose free energy is −6 kJ/mol by ωB97M-V at 1 mol/L, from three waters round each.", "ωB97M-V": 46.9, "PBE0-D3(BJ)": 44.5, "r²SCAN-D4": 38.7, "LC-ωPBE-D3(BJ)": 52.2, "ωB97M-V in C-PCM": 34.3}]}, {"quantity": "the path's highest free energy above the separate reactants at 25 °C, in kJ/mol", "methods_and_checks": ["Each cluster is a free molecule, whose name gives the bond that breaks after a dash, or as atoms 1 and 2 of its SMILES, and one step's rate isn't a film's etch rate. The functionals' values are def2-TZVPD single points by PySCF 2.15.1, in SMD water unless another continuum is named, on B3LYP-D4's structures, which a learned potential proposed, and with B3LYP-D4's vibrations. Any CCSD(T) is Psi4 1.11's DLPNO, with MP2's correction to the basis limit and ωB97M-V's solvation. The separate reactants are the cluster alone, and the etchant with its waters, each at 1 mol/L but for water, which is pure. Every method's barrier is along the path whose top is the lowest found by ωB97M-V, though it may start from a minimum beside that path, and every method's highest free energy is on that same path, which needn't be the lowest by the other methods. These calculations missed their check against measurements. ωB97M-V's barriers are 13 kJ/mol (17%) off on average for molecules in water, and order 49 of 53 clearly different pairs rightly, but its differences are about as far off as the measured ones are large. Against films' etch rates it's 27 kJ/mol (30%) off for Si, Ge and their compounds, and 44 (54%) too low for metals' oxides. It orders only 24 of 35 clear pairs of films rightly, and wrongly makes nitride faster than silica in dilute HF, and Ge slower than Si in H₂O₂.", "The etchant's parts start together, and the cost of bringing them together from a dilute bath is left out."], "members": [{"member": "Si(OH)₃–NH₂", "ωB97M-V": 52.7, "PBE0-D3(BJ)": 51.8, "r²SCAN-D4": 40.2, "LC-ωPBE-D3(BJ)": 58.1, "CCSD(T)": 59.2}, {"member": "Si(OH)₃–NHSiH₃", "ωB97M-V": 50.4, "PBE0-D3(BJ)": 52.4, "r²SCAN-D4": 45.0, "LC-ωPBE-D3(BJ)": 56.6, "ωB97M-V in C-PCM": 45.1}, {"member": "Si(OH)₃–N(SiH₃)₂", "ωB97M-V": 68.8, "PBE0-D3(BJ)": 65.9, "r²SCAN-D4": 59.2, "LC-ωPBE-D3(BJ)": 73.5, "ωB97M-V in C-PCM": 59.2}, {"member": "Si(OH)₃–NHSi(OH)₃", "ωB97M-V": 46.9, "PBE0-D3(BJ)": 44.5, "r²SCAN-D4": 38.7, "LC-ωPBE-D3(BJ)": 52.2, "ωB97M-V in C-PCM": 34.3}]}]}